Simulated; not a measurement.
{"property": "segregation of a dopant, solute or vacancy to a planar fault", "host": "Nb", "host_structure": "bcc", "fault": "coherent twin boundary on (1 1 2)", "guest": "Te on a site of Nb", "series": ["Guests on sites of Nb at the coherent twin boundary on (1 1 2) in bcc Nb"], "definition": "A segregation energy is that of the cell with the guest at a site, less that with it at the reference, 8.8 Å from the fault's middle. A negative one means that the fault binds the guest. The crystal is mirrored across the boundary. As the clean fault relaxed, its two sides moved 0.5 Å sideways from the ideal structure's.", "method": "r²SCAN, with plane waves and PAW, in a fixed periodic cell of 156 sites, in which the faults lie 18 Å apart and the guest 9.3 Å from its images. The learned potential PET-MAD, which knows no charge, relaxed 15 starts, with the guest or its neighbours pushed off each site. r²SCAN relaxed every atom, from each ideal site, keeping each start's symmetry, with each grain's centre held sideways. The plane waves faded out smoothly about a cutoff of 330 eV, with Gaussian smearing of 0.2 eV, and energies are taken to zero width. It was relaxed on 4×4×1 k-points, and its energy is on 7×6×2 (generalised). The DFT code's search for lower electronic states ran on each final structure, on the coarser mesh, and included magnetic ones. PBEsol and RPBE repeated the main sites as single points on r²SCAN's structures, at 300 and 300 eV. The structures were scaled by 0.991 for PBEsol and 1.008 for RPBE, which brings the pure host to that functional's own volume. There is no spin–orbit coupling, and no vibration or temperature. Neighbours are listed out to 3.49 Å, or to 1.22 times the nearest one's distance if that is more.", "known_errors": "These segregation energies haven't been checked against measurements. Wider or longer cells, or denser k-meshes, moved the energies of ten substitutional solutes in nonmagnetic elemental metals by 0.005 eV (5%) on average, and at most by 0.02. Larger cells weren't tried in compounds. A search with three times the starts and no symmetry changed one of 13 cases drawn at random, none of them an interstitial, by over 0.01 eV. That was Ni in TiN, by 0.06, which can leave its site in several directions. A metal's expansion is an estimate, corrected by the finer mesh's stress and a guessed stiffness, and can differ by 0.05 Å from its relaxed structure's.", "doubts": ["Some of these results are doubtful; see the notes after them."], "segregation_energy_on_the_site_nearest_the_fault's_middle_eV": {"r2SCAN": -0.092, "PBEsol": -0.094, "RPBE": -0.104}, "agreement": "The methods agree on the sign. They span 0.012, or 12% of their mean size.", "sites": [{"height_ang": -0.68, "segregation_energy_eV": {"r2SCAN": -0.092, "PBEsol": -0.094, "RPBE": -0.104}, "r2SCAN": {"without_the_guest": {"neighbours_ang": "1 Nb at 2.805, 2 Nb at 2.842, 2 Nb at 2.861, 1 Nb at 2.908, 4 Nb at 3.060, 1 Nb at 3.242, 2 Nb at 3.380", "bader_charge_e": 0.01}, "neighbours_ang": "3 Nb at 2.880, 1 Nb at 2.888, 1 Nb at 2.893, 1 Nb at 2.933, 2 Nb at 3.061, 2 Nb at 3.099, 1 Nb at 3.215, 2 Nb at 3.356", "move_off_the_site_ang": 0.08, "bader_charge_e": -1.1, "segregation_on_the_coarser_mesh_eV": -0.069}}, {"height_ang": -2.06, "segregation_energy_eV": {"r2SCAN": 0.008, "PBEsol": 0.015, "RPBE": -0.022}, "r2SCAN": {"without_the_guest": {"neighbours_ang": "1 Nb at 2.805, 1 Nb at 2.829, 4 Nb at 2.844, 2 Nb at 2.861, 1 Nb at 3.287, 2 Nb at 3.299, 2 Nb at 3.380", "bader_charge_e": -0.03}, "neighbours_ang": "1 Nb at 2.854, 2 Nb at 2.876, 1 Nb at 2.902, 1 Nb at 2.908, 1 Nb at 2.931, 2 Nb at 2.938, 1 Nb at 3.130, 2 Nb at 3.240, 2 Nb at 3.465", "move_off_the_site_ang": 0.15, "bader_charge_e": -1.12, "segregation_on_the_coarser_mesh_eV": 0.011}}, {"height_ang": -3.38, "segregation_energy_eV": {"r2SCAN": 0.145}, "r2SCAN": {"without_the_guest": {"neighbours_ang": "2 Nb at 2.846, 1 Nb at 2.851, 2 Nb at 2.861, 2 Nb at 2.866, 1 Nb at 2.908, 1 Nb at 3.242, 2 Nb at 3.289, 2 Nb at 3.299, 1 Nb at 3.320", "bader_charge_e": 0.02}, "neighbours_ang": "1 Nb at 2.900, 2 Nb at 2.906, 3 Nb at 2.928, 1 Nb at 2.938, 1 Nb at 2.965, 1 Nb at 3.231, 2 Nb at 3.251, 2 Nb at 3.311, 1 Nb at 3.327", "move_off_the_site_ang": 0.04, "bader_charge_e": -1.1, "segregation_on_the_coarser_mesh_eV": 0.16}}, {"height_ang": -7.44, "segregation_energy_eV": {"r2SCAN": -0.041}, "r2SCAN": {"without_the_guest": {"neighbours_ang": "5 Nb at 2.859, 3 Nb at 2.866, 1 Nb at 3.295, 4 Nb at 3.304, 1 Nb at 3.319", "bader_charge_e": 0.0}, "neighbours_ang": "3 Nb at 2.921, 4 Nb at 2.927, 1 Nb at 2.931, 3 Nb at 3.288, 2 Nb at 3.300, 1 Nb at 3.314", "move_off_the_site_ang": 0.01, "bader_charge_e": -1.1, "segregation_on_the_coarser_mesh_eV": -0.063}}, {"height_ang": -8.78, "role": "the reference", "stands_at_eV": 0.0, "r2SCAN": {"without_the_guest": {"neighbours_ang": "8 Nb at 2.861, 6 Nb at 3.305", "bader_charge_e": 0.0}, "neighbours_ang": "6 Nb at 2.922, 2 Nb at 2.926, 6 Nb at 3.294", "move_off_the_site_ang": 0.0, "bader_charge_e": -1.1}}], "relaxation_volume_at_the_reference_from_the_cell's_pressure_r2SCAN_ang3": 2.5, "clean_fault_r2SCAN": {"energy_mJ_per_m2": 239, "expansion_along_the_normal_ang": 0.03, "volume_for_each_site_ang3": 18.06}, "perfect_crystal_r2SCAN": {"space_group": "Im-3m (229)", "unstrained_cell_to_which_the_indices_refer": {"a_ang": 3.304, "b_ang": 3.304, "c_ang": 3.304, "alpha": 90.0, "beta": 90.0, "gamma": 90.0}, "bulk_modulus_at_fixed_shape_and_sites_GPa": 174}, "structures_r2SCAN": {"about": "The atoms are those nearest the guest, in Å from it, with z along the fault's normal.", "cell_ang": [[0.0, -9.344, 0.0], [8.583, 4.672, 0.0], [0.0, 0.0, 35.13]], "at_a_height_of_-0.68_ang": ["Te 0.000 0.000 0.000", "Nb -0.511 0.000 2.831", "Nb 0.905 -2.373 -1.361", "Nb 0.905 2.373 -1.361", "Nb -2.888 0.000 0.066", "Nb -1.059 0.000 -2.692", "Nb 2.931 0.000 0.099", "Nb -1.392 2.316 1.438", "Nb -1.392 -2.316 1.438", "Nb 1.523 -2.296 1.419", "Nb 1.523 2.296 1.419", "Nb 1.835 0.000 -2.640", "Nb -1.985 2.358 -1.326", "Nb -1.985 -2.358 -1.326", "Nb 2.409 0.000 2.887", "Nb -3.399 0.000 2.828", "Nb 3.749 -2.339 -1.301", "Nb 3.749 2.339 -1.301", "Nb -0.061 -2.346 -4.010", "Nb -0.061 2.346 -4.010", "Nb 0.075 4.672 0.047", "Nb -3.881 0.000 -2.651", "Nb 0.421 -2.315 4.141", "Nb 0.421 2.315 4.141", "Nb -4.228 2.334 1.440", "Nb -4.228 -2.334 1.440"], "at_the_reference": ["Te 0.000 0.000 0.000", "Nb 0.971 -2.384 -1.380", "Nb -0.971 2.384 1.380", "Nb 0.971 2.384 -1.380", "Nb -0.971 -2.384 1.380", "Nb 2.925 0.000 -0.004", "Nb -2.925 0.000 0.004", "Nb 0.972 0.000 2.760", "Nb -0.972 0.000 -2.760", "Nb 1.899 0.000 -2.691", "Nb -1.899 0.000 2.691", "Nb 1.905 -2.328 1.344", "Nb -1.905 2.328 -1.344", "Nb 1.905 2.328 1.344", "Nb -1.905 -2.328 -1.344", "Nb 0.000 4.672 0.000", "Nb 3.815 0.000 2.708", "Nb -3.815 0.000 -2.708", "Nb -3.829 2.340 1.345", "Nb 3.829 -2.340 -1.345", "Nb -3.829 -2.340 1.345", "Nb 3.829 2.340 -1.345", "Nb 0.007 -2.337 4.067", "Nb -0.007 -2.337 -4.067", "Nb 0.007 2.337 4.067", "Nb -0.007 2.337 -4.067"]}, "notes_on_the_results": {"doubts": ["The two farthest sites differ by 0.041 eV, or 28% of the largest energy near the fault, so the reference is that uncertain."]}, "run_times": ["r²SCAN relaxation of the perfect crystal, in the DFT code (1 atoms): 10 s on 8 vCPUs (AMD EPYC).", "a search of a boundary's structures on the learned potential PET-MAD (26 atoms): 52 s on 16 vCPUs (AMD EPYC).", "r²SCAN relaxation of a fault, with single points of it and of the perfect crystal, in the DFT code (26 atoms): 2,596 s on 16 vCPUs (Intel Xeon).", "a search of a guest's sites and forms on the learned potential PET-MAD (156 atoms): 52 s on 16 vCPUs (AMD EPYC).", "r²SCAN runs of the wide cell without a guest, in the DFT code, 2 runs (156 atoms): 129 to 1,792 s each on 16 vCPUs (AMD EPYC, AMD EPYC 9755).", "r²SCAN relaxation and single point of a guest at one site, in the DFT code, 5 runs (156 atoms): 1,110 to 2,126 s each on 32 vCPUs (AMD EPYC, Intel Xeon).", "PBEsol search for the perfect crystal's volume, in the DFT code (1 atoms): 4 s on 8 vCPUs (AMD EPYC).", "PBEsol single points on r²SCAN's structures, in the DFT code, 3 runs (156 atoms): 1,985 to 4,003 s each on 16 vCPUs (Intel Xeon).", "RPBE search for the perfect crystal's volume, in the DFT code (1 atoms): 4 s on 8 vCPUs (AMD EPYC).", "RPBE single points on r²SCAN's structures, in the DFT code, 3 runs (156 atoms): 1,106 to 3,488 s each on 16 vCPUs (AMD EPYC 9755, Intel Xeon)."]}